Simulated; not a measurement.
{"formula": "AgGa", "space_group": "R-3m", "property": "plasma frequency and Fermi velocity", "method": {"name": "r²SCAN", "program": "The DFT code and BoltzTraP2 26.3.1", "known_error": "In our tests on 28 metals, its plasma frequencies missed the measured ones by 13% in the median and were mostly too high, most of all in the magnets Fe and FeSn, at 1.7 and 2.6 times the measured."}, "notes": ["BoltzTraP2 interpolated the bands from 2148 irreducible k-points. The sums over the Fermi surface are at 300 K, without spin–orbit coupling. The plasma frequency is Drude's, unscreened. All electrons are taken to have one mean free path λ, which isn't calculated. Correlations that make electrons heavier are left out."], "caution": "The crystal's structure or ground state is in some doubt; see the notes after the results.", "values": {"plasma_frequency_eV": 8.04, "rms_fermi_velocity_1e5_m_per_s": 12.4, "resistivity_times_mean_free_path_1e-16_ohm_m2": 9.77, "lowest_plasma_frequency_eV": 7.65, "highest_plasma_frequency_eV": 8.22, "resistivity_times_mean_free_path_along_best_axis_1e-16_ohm_m2": 9.38, "resistivity_times_mean_free_path_along_worst_axis_1e-16_ohm_m2": 10.6}, "structure": {"cell": {"a": 2.979, "c": 26.693}, "sites": [["Ag", "6c", 0, 0, 0.1231], ["Ga", "6c", 0, 0, 0.3745]], "relaxed_in": "r²SCAN", "starting_structure": "a guess, made by putting other elements into another crystal's structure, and relaxing or resizing it with learned potentials"}, "ground_state": {"method": "r²SCAN", "program": "dft", "energy_above_hull_meV_per_atom": 43, "magnetic_order": "none"}, "notes_on_the_results": {"notes": ["The plasma frequency is 8.22 eV in the ab plane and 7.65 along c, with a root mean square of 8.04. On their own k-mesh, these sums have 0.28 states per eV and atom at the Fermi level.", "The resistivity times λ is 9.38 × 10⁻¹⁶ Ω m² in the ab plane and 10.6 along c, with a harmonic mean of 9.77.", "The remaining notes are on the crystal's structure and ground state.", "Another structure of this formula, one built by analogy with a form of AuGa, in space group Pnma, lies 16 meV per atom below the crystal."]}, "run_times": {"this_property": ["r²SCAN single point with band energies, 5 runs (4 atoms, 784 k-points): from 14 s (bands at 130 k-points) to 29 s (bands at 320 k-points) on 4 vCPUs (Intel Xeon), summing to 91 s.", "r²SCAN single point with band energies, 2 runs (4 atoms, 784 k-points): 12 s (bands at 910 k-points) and 15 s (bands at 2,148 k-points) on 16 vCPUs (Intel Xeon).", "BoltzTraP2, band interpolation and Boltzmann transport, 4 runs (4 atoms): from 6 s (2 bands, 130 irreducible k-points) to 32 s (3 bands, 2,148 irreducible k-points) on 4 vCPUs (AMD EPYC), summing to 55 s.", "Together these used 17 vCPU-minutes."]}}